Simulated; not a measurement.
{"material": "Fddd Ag₂SeO₄(011) on Pbcn CaB₂O₄(001)", "family": "junctions of semiconductors and insulators", "design": {"substrate": "CaB2O4", "film": "Ag2SeO4", "fit": 1}, "method": "One abrupt interface between two stoichiometric slabs in vacuum, at 0 K, with the film strained to the substrate. Indices are on the axes of each space group's standard setting. Each crystal was relaxed beforehand in r²SCAN+rVV10 in VASP. The learned potential PET-MAD ranked its faces and endings, and with D3 chose the arrangement, and but for magnetic metals and some other magnets set the film's thinning and inner displacements and each slab's far face, which DFT holds as they are. r²SCAN+rVV10 in our DFT code (PAW, 480 eV, dipole correction) relaxed up to 6 Å on each side of the interface, and the same atoms of each slab alone, for up to three pairs of endings. The values are those of the pair with the highest work of separation less the cost of its two cuts, which is the potential's less what the bare slabs gain in DFT. Band edges are those of the unstrained bulk crystals in HSE06, plus any spin–orbit shift from r²SCAN in VASP, lined up by the atoms' potentials in each slab's middle, and followed to the interface along any field there.", "check_against_measurements": {"summary": "The valence offsets were compared with published measurements on 103 pairs, whatever face was measured, and the conduction offsets on 40, many of them derived from measured gaps. They were 0.91 and 0.93 eV off (root mean square). Half of the valence offsets were within 0.38 eV, but 19 missed by over 1 eV, and the worst by 3.9 eV. Sorted afterwards, those with a face that is said to be made neutral by a partly filled plane, or with a warning of a field, did no better than predicting no change, and those with a gap of over 6 eV were about 1.2 eV off. The work and the dipole are unchecked. About a fifth of the library was added after this comparison: most of its magnets, ordered alloys and semimetals, every crystal of over 24 atoms, and those with Pr, Nd or a noble gas.", "properties": {"valence offset": {"bar": "missed, with a mean error in a change of 0.92 eV, against a bar of 0.35 and 1.76 for predicting no change", "least_change_taken_as_resolved": "0.95 eV"}, "conduction offset": {"bar": "missed, with a mean error in a change of 0.70 eV, against a bar of 0.35 and 1.42 for predicting no change", "least_change_taken_as_resolved": "0.95 eV"}}}, "known_limit": "Our DFT code often warns that a k-mesh, which is shifted off Γ, lacks the crystal's symmetry. For 107 bulk crystals with that warning, the HSE06 gaps were within 0.1 eV of VASP's. Its effect on the slabs is untested.", "warnings": ["Only those faces of CaB₂O₄ that have small cells were tried, so it may have one of lower energy.", "Nothing tests how far the two crystals would react in time, or whether this interface could be grown. Other faces, endings or oxygen contents can give very different values."], "caution": "Some of these results are doubtful; see the notes after them.", "substrate": {"formula": "CaB2O4", "space_group": "Pbcn", "lattice_lengths_A": [11.622, 4.276, 6.104], "face": "(001)", "cells_in_the_ending": 1, "outer_planes_before_relaxing": "B₂O₂, O₂ at 0.3 Å, Ca₂ at 1.0 Å, B₂O₂ at 1.6 Å", "on_the_relaxed_bare_face": "each element's outermost atom lies at a depth of 0.0 Å for B, 0.0 Å for O and 0.8 Å for Ca", "hse06_gap_eV": 7.22, "r2scan_rvv10_gap_without_spin_orbit_coupling_eV": 5.96, "spin_orbit_coupling_included": false, "bare_ionisation_energy_eV": 7.33, "bare_electron_affinity_eV": 0.11}, "film": {"formula": "Ag2SeO4", "space_group": "Fddd", "lattice_lengths_A": [5.957, 10.39, 12.924], "face": "(011)", "cells_in_the_ending": 1, "outer_planes_before_relaxing": "Ag₂O₂, Se₂O₂ at 1.4 Å, O₂ at 1.7 Å, Ag₂O₂ at 2.9 Å", "on_the_relaxed_bare_face": "each element's outermost atom lies at a depth of 0.0 Å for O, 0.5 Å for Ag and 1.3 Å for Se", "note": "The lattice lengths are the unstrained crystal's, and the bare levels the strained film's.", "hse06_gap_eV": 2.03, "r2scan_rvv10_gap_without_spin_orbit_coupling_eV": 0.72, "spin_orbit_coupling_included": true, "bare_ionisation_energy_eV": 7.08, "bare_electron_affinity_eV": 5.04}, "fit": "2 cells of Ag₂SeO₄(011) on 2 of CaB₂O₄(001), with [01-1] along [010], in 99.4 Å² and 336 atoms; the film is strained by +3.1% and −2.5% in the plane and −0.5% along its normal", "values": {"valence_offset_eV": 0.22, "conduction_offset_eV": -4.97, "work_of_separation_J_per_m2": 0.48, "shortest_distance_across_A": 2.29, "interface_dipole_eV": -0.04, "alignment": "straddling (type I), with the lower conduction edge in Ag₂SeO₄ and the higher valence edge in Ag₂SeO₄"}, "standard_errors": {}, "definitions": {"valence_offset_eV": "The film's valence edge less the substrate's.", "conduction_offset_eV": "The film's conduction edge less the substrate's.", "work_of_separation_J_per_m2": "The energy to part the interface into two relaxed slabs, with the film still strained.", "shortest_distance_across_A": "The shortest distance between an atom of the substrate and one of the film.", "interface_dipole_eV": "How far joining raises the film's levels against the substrate's, from where a common vacuum level puts them."}, "search": ["the learned potential PET-MAD, with D3's dispersion, relaxed 32 placings, and has a work of separation of 0.49 J/m² for this one", "CaB₂O₄ ends, before relaxing and in one cell of its face, in B₂O₂, O₂ at 0.3 Å, Ca₂ at 1.0 Å, B₂O₂ at 1.6 Å", "Ag₂SeO₄ ends, before relaxing and in one cell of its face, in Ag₂O₂, Se₂O₂ at 1.4 Å, O₂ at 1.7 Å, Ag₂O₂ at 2.9 Å"], "other_endings": [], "bonding": "shortest distance across 2.29 Å (Ag–O, the film's atom first); contacts within 1.17 times their covalent radii and 0.7 Å of both atoms' shortest: Ag–O 1.0 per nm² at 2.29 Å, O–Ca 4.0 per nm² at 2.43–2.56 Å, Ag–B 1.0 per nm² at 2.44 Å", "structure": {"cell_A": [[8.553, 0.0, 0.0], [0.0, 11.622, 0.0], [0.0, 0.0, 56.0]], "symbols": "O O B B O O Ca Ca O O B B O O O O B B O O Ca Ca O O B B O O O O B B O O Ca Ca O O B B O O O O B B O O Ca Ca O O B B O O O O B B O O Ca Ca O O B B O O O O B B O O Ca Ca O O B B O O O O B B O O Ca Ca O O B B O O O O B B O O Ca Ca O O B B O O O O B B O O Ca Ca O O B B O O O O B B O O Ca Ca O O B B O O O O B B O O Ca Ca O O B B O O O O B B O O Ca Ca O O B B O O Ag Ag O O O O Se Se O O O O Ag Ag Ag Ag O O O O Se Se O O O O Ag Ag Ag Ag O O O O Se Se O O O O Ag Ag Ag Ag O O O O Se Se O O O O Ag Ag Ag Ag O O O O Se Se O O O O Ag Ag Ag Ag O O O O Se Se O O O O Ag Ag Ag Ag O O O O Se Se O O O O Ag Ag Ag Ag O O O O Se Se O O O O Ag Ag Ag Ag O O O O Se Se O O O O Ag Ag Ag Ag O O O O Se Se O O O O Ag Ag Ag Ag O O O O Se Se O O O O Ag Ag Ag Ag O O O O Se Se O O O O Ag Ag", "substrate_atoms": 168, "positions_from_the_learned_potential_A": [[3.28, 4.85, 7.41], [1.14, 0.95, 7.42], [3.69, 3.6, 7.39], [1.55, 2.21, 7.39], [2.94, 2.42, 7.42], [0.8, 3.38, 7.42], [3.38, 0.09, 8.15], [1.24, 5.72, 8.15], [0.58, 8.21, 8.35], [2.72, 9.22, 8.35], [1.35, 9.34, 8.66], [3.49, 8.09, 8.66], [0.89, 10.47, 9.16], [3.04, 6.96, 9.15], [3.3, 1.01, 10.23], [1.16, 4.8, 10.23], [2.86, 2.24, 10.45], [0.73, 3.57, 10.45], [3.62, 3.39, 10.59], [1.48, 2.42, 10.59], [0.99, 11.59, 11.18], [3.12, 5.84, 11.18], [1.47, 9.21, 11.88], [3.61, 8.22, 11.87], [0.71, 8.05, 11.98], [2.85, 9.38, 11.98], [1.15, 6.81, 12.14], [3.29, 10.62, 12.14], [3.13, 4.81, 13.28], [0.99, 1.0, 13.28], [3.56, 3.58, 13.48], [1.42, 2.24, 13.48], [2.81, 2.41, 13.61], [0.67, 3.4, 13.61], [3.3, 0.0, 14.23], [1.16, 5.81, 14.23], [0.67, 8.22, 14.86], [2.81, 9.21, 14.86], [1.42, 9.39, 14.99], [3.56, 8.05, 14.99], [0.99, 10.62, 15.19], [3.13, 6.81, 15.19], [3.29, 1.0, 16.33], [1.15, 4.81, 16.33], [2.85, 2.24, 16.53], [0.72, 3.58, 16.53], [3.61, 3.4, 16.66], [1.47, 2.41, 16.66], [0.98, 0.0, 17.29], [3.11, 5.81, 17.29], [1.47, 9.21, 17.91], [3.61, 8.22, 17.91], [0.72, 8.05, 18.04], [2.85, 9.39, 18.04], [1.15, 6.81, 18.24], [3.29, 10.62, 18.24], [3.14, 4.82, 19.36], [0.99, 1.0, 19.37], [3.57, 3.57, 19.51], [1.43, 2.25, 19.49], [2.81, 2.42, 19.56], [0.67, 3.41, 19.56], [3.28, 0.05, 20.36], [1.18, 5.77, 20.37], [0.64, 8.21, 20.88], [2.78, 9.16, 20.85], [1.41, 9.36, 21.0], [3.55, 8.02, 21.03], [0.99, 10.6, 21.22], [3.15, 6.78, 21.28], [3.51, 1.34, 22.3], [1.52, 4.44, 22.23], [3.04, 2.32, 23.05], [0.95, 3.46, 22.89], [3.82, 3.36, 23.58], [1.67, 2.37, 23.43], [0.92, 11.56, 23.35], [3.05, 5.82, 23.42], [1.33, 9.16, 23.93], [3.46, 8.22, 23.86], [0.57, 7.99, 23.88], [2.72, 9.39, 23.8], [0.96, 6.76, 23.68], [3.14, 10.61, 23.61], [7.56, 4.85, 7.41], [5.42, 0.95, 7.42], [7.96, 3.6, 7.39], [5.82, 2.21, 7.39], [7.22, 2.42, 7.42], [5.08, 3.38, 7.42], [7.66, 0.09, 8.15], [5.51, 5.72, 8.15], [4.86, 8.21, 8.35], [7.0, 9.22, 8.35], [5.63, 9.34, 8.66], [7.77, 8.09, 8.66], [5.17, 10.47, 9.16], [7.31, 6.96, 9.15], [7.57, 1.01, 10.23], [5.43, 4.8, 10.23], [7.14, 2.24, 10.45], [5.0, 3.57, 10.45], [7.9, 3.39, 10.59], [5.76, 2.42, 10.59], [5.26, 11.59, 11.18], [7.4, 5.84, 11.18], [5.74, 9.21, 11.88], [7.88, 8.22, 11.87], [4.99, 8.05, 11.98], [7.13, 9.38, 11.98], [5.43, 6.81, 12.14], [7.57, 10.62, 12.14], [7.4, 4.81, 13.28], [5.26, 1.0, 13.28], [7.84, 3.58, 13.48], [5.7, 2.24, 13.48], [7.09, 2.41, 13.61], [4.95, 3.4, 13.61], [7.58, 0.0, 14.23], [5.44, 5.81, 14.23], [4.95, 8.22, 14.86], [7.09, 9.21, 14.86], [5.7, 9.39, 14.99], [7.84, 8.05, 14.99], [5.26, 10.62, 15.19], [7.4, 6.81, 15.19], [7.57, 1.0, 16.33], [5.43, 4.81, 16.33], [7.13, 2.24, 16.53], [4.99, 3.58, 16.53], [7.88, 3.4, 16.66], [5.74, 2.41, 16.66], [5.25, 0.0, 17.29], [7.39, 5.81, 17.29], [5.74, 9.21, 17.91], [7.88, 8.22, 17.91], [4.99, 8.05, 18.04], [7.13, 9.39, 18.04], [5.43, 6.81, 18.24], [7.57, 10.62, 18.24], [7.39, 4.82, 19.38], [5.26, 1.01, 19.37], [7.84, 3.58, 19.5], [5.7, 2.24, 19.52], [7.09, 2.42, 19.59], [4.95, 3.4, 19.65], [7.57, 0.03, 20.34], [5.42, 5.76, 20.35], [4.93, 8.22, 20.91], [7.07, 9.18, 20.87], [5.69, 9.38, 21.01], [7.81, 8.02, 21.04], [5.28, 10.63, 21.19], [7.38, 6.8, 21.31], [7.73, 1.28, 22.31], [5.46, 4.64, 22.44], [7.31, 2.37, 22.92], [5.13, 3.54, 23.07], [8.12, 3.47, 23.21], [5.98, 2.47, 23.37], [5.24, 11.58, 23.29], [7.27, 5.87, 23.45], [5.61, 9.21, 23.85], [7.74, 8.21, 24.03], [4.84, 8.07, 23.96], [7.02, 9.39, 23.89], [5.26, 6.81, 24.16], [7.45, 10.61, 23.73], [2.39, 6.47, 48.11], [6.65, 4.9, 48.1], [1.49, 2.53, 48.61], [5.74, 3.03, 48.6], [7.3, 6.9, 47.52], [3.04, 4.47, 47.52], [1.67, 3.54, 47.33], [5.93, 7.83, 47.31], [0.35, 4.53, 47.2], [4.61, 6.85, 47.15], [6.1, 2.87, 45.89], [1.81, 2.7, 45.9], [4.65, 4.84, 45.76], [0.36, 6.54, 45.79], [8.1, 3.58, 44.81], [3.79, 2.02, 44.78], [6.64, 5.48, 44.61], [2.32, 5.91, 44.6], [3.85, 4.08, 43.41], [8.1, 7.39, 43.42], [6.75, 6.44, 43.26], [2.46, 4.97, 43.24], [5.36, 7.33, 43.09], [1.11, 4.01, 43.08], [2.59, 5.89, 41.87], [6.86, 5.52, 41.87], [1.22, 7.84, 41.74], [5.51, 3.53, 41.76], [4.64, 6.46, 40.72], [0.34, 4.97, 40.71], [3.25, 2.6, 40.6], [7.54, 2.97, 40.6], [0.49, 6.98, 39.38], [4.75, 4.48, 39.39], [3.39, 3.53, 39.23], [7.66, 2.06, 39.22], [2.0, 4.42, 39.06], [6.3, 6.92, 39.05], [7.79, 2.99, 37.84], [3.51, 2.62, 37.84], [6.41, 4.94, 37.72], [2.15, 6.43, 37.73], [1.28, 3.56, 36.7], [5.54, 2.07, 36.68], [8.45, 5.51, 36.57], [4.18, 5.88, 36.57], [5.69, 4.08, 35.35], [1.39, 7.39, 35.37], [0.03, 6.44, 35.2], [4.3, 4.97, 35.19], [7.2, 7.33, 35.03], [2.95, 4.01, 35.02], [4.43, 5.89, 33.81], [0.15, 5.52, 33.81], [3.06, 7.84, 33.69], [7.35, 3.53, 33.7], [6.47, 6.46, 32.67], [2.18, 4.97, 32.65], [5.09, 2.6, 32.54], [0.83, 2.97, 32.54], [2.33, 6.98, 31.32], [6.58, 4.48, 31.34], [5.23, 3.53, 31.17], [0.94, 2.06, 31.16], [3.84, 4.42, 31.0], [8.14, 6.92, 30.99], [1.1, 2.97, 29.79], [5.3, 2.55, 29.83], [0.02, 4.96, 30.0], [4.18, 6.35, 29.69], [3.2, 3.43, 28.59], [7.2, 1.78, 28.62], [1.8, 5.31, 28.42], [6.15, 6.36, 27.99], [7.44, 4.04, 28.13], [3.2, 7.4, 27.59], [1.99, 6.36, 27.16], [6.46, 4.94, 27.18], [0.58, 7.22, 26.94], [4.95, 4.25, 26.95], [7.21, 5.12, 25.72], [2.4, 5.48, 25.82], [5.14, 7.64, 26.31], [0.76, 3.84, 25.83], [2.39, 0.65, 48.11], [6.65, 10.72, 48.1], [1.49, 8.34, 48.61], [5.74, 8.84, 48.6], [7.3, 1.09, 47.52], [3.04, 10.29, 47.52], [1.67, 9.35, 47.33], [5.93, 2.02, 47.31], [0.35, 10.34, 47.2], [4.61, 1.04, 47.15], [6.1, 8.69, 45.89], [1.81, 8.51, 45.9], [4.65, 10.65, 45.76], [0.36, 0.73, 45.79], [8.1, 9.39, 44.81], [3.79, 7.84, 44.78], [6.64, 11.29, 44.61], [2.32, 0.1, 44.6], [3.85, 9.89, 43.41], [8.1, 1.58, 43.42], [6.75, 0.63, 43.26], [2.46, 10.78, 43.24], [5.36, 1.52, 43.09], [1.11, 9.82, 43.08], [2.59, 0.08, 41.87], [6.86, 11.34, 41.87], [1.22, 2.03, 41.74], [5.51, 9.34, 41.76], [4.64, 0.65, 40.72], [0.34, 10.78, 40.71], [3.25, 8.42, 40.6], [7.54, 8.78, 40.6], [0.49, 1.17, 39.38], [4.75, 10.29, 39.39], [3.39, 9.34, 39.23], [7.66, 7.87, 39.22], [2.0, 10.23, 39.06], [6.3, 1.11, 39.05], [7.79, 8.8, 37.84], [3.51, 8.43, 37.84], [6.41, 10.75, 37.72], [2.15, 0.62, 37.73], [1.28, 9.37, 36.7], [5.54, 7.88, 36.68], [8.45, 11.32, 36.57], [4.18, 0.07, 36.57], [5.69, 9.89, 35.35], [1.39, 1.58, 35.37], [0.03, 0.63, 35.2], [4.3, 10.78, 35.19], [7.2, 1.52, 35.03], [2.95, 9.82, 35.02], [4.43, 0.08, 33.81], [0.15, 11.34, 33.81], [3.06, 2.03, 33.69], [7.35, 9.34, 33.7], [6.47, 0.65, 32.67], [2.18, 10.78, 32.65], [5.09, 8.42, 32.54], [0.83, 8.78, 32.54], [2.33, 1.17, 31.32], [6.58, 10.29, 31.34], [5.23, 9.34, 31.17], [0.94, 7.87, 31.16], [3.84, 10.23, 31.0], [8.14, 1.11, 30.99], [1.0, 8.86, 29.8], [5.38, 8.4, 29.81], [8.01, 10.8, 29.53], [3.75, 0.66, 29.54], [2.92, 9.58, 28.71], [7.5, 8.17, 28.63], [1.37, 0.0, 28.43], [5.7, 11.55, 28.37], [6.83, 9.67, 26.78], [2.89, 1.68, 26.97], [1.47, 0.85, 26.99], [5.58, 10.76, 26.91], [0.18, 1.88, 26.83], [4.16, 9.93, 26.82], [5.66, 0.24, 25.67], [1.38, 11.39, 25.75], [5.21, 2.28, 26.15], [0.81, 9.39, 26.56]], "relaxed_positions_A": [[3.28, 4.85, 7.41], [1.14, 0.95, 7.42], [3.69, 3.6, 7.39], [1.55, 2.21, 7.39], [2.94, 2.42, 7.42], [0.8, 3.38, 7.42], [3.38, 0.09, 8.15], [1.24, 5.72, 8.15], [0.58, 8.21, 8.35], [2.72, 9.22, 8.35], [1.35, 9.34, 8.66], [3.49, 8.09, 8.66], [0.89, 10.47, 9.16], [3.04, 6.96, 9.15], [3.3, 1.01, 10.23], [1.16, 4.8, 10.23], [2.86, 2.24, 10.45], [0.73, 3.57, 10.45], [3.62, 3.39, 10.59], [1.48, 2.42, 10.59], [0.99, 11.59, 11.18], [3.12, 5.84, 11.18], [1.47, 9.21, 11.88], [3.61, 8.22, 11.87], [0.71, 8.05, 11.98], [2.85, 9.38, 11.98], [1.15, 6.81, 12.14], [3.29, 10.62, 12.14], [3.13, 4.81, 13.28], [0.99, 1.0, 13.28], [3.56, 3.58, 13.48], [1.42, 2.24, 13.48], [2.81, 2.41, 13.61], [0.67, 3.4, 13.61], [3.3, 0.0, 14.23], [1.16, 5.81, 14.23], [0.67, 8.22, 14.86], [2.81, 9.21, 14.86], [1.42, 9.39, 14.99], [3.56, 8.05, 14.99], [0.99, 10.62, 15.19], [3.13, 6.81, 15.19], [3.29, 1.0, 16.33], [1.15, 4.81, 16.33], [2.85, 2.24, 16.53], [0.72, 3.58, 16.53], [3.61, 3.4, 16.66], [1.47, 2.41, 16.66], [0.98, 0.0, 17.29], [3.11, 5.81, 17.29], [1.47, 9.21, 17.91], [3.61, 8.22, 17.91], [0.72, 8.05, 18.04], [2.85, 9.39, 18.04], [1.15, 6.81, 18.24], [3.29, 10.62, 18.24], [3.14, 4.82, 19.38], [0.98, 1.0, 19.38], [3.56, 3.58, 19.52], [1.42, 2.25, 19.49], [2.81, 2.42, 19.57], [0.67, 3.41, 19.57], [3.27, 0.05, 20.32], [1.17, 5.76, 20.33], [0.61, 8.2, 20.89], [2.75, 9.17, 20.85], [1.37, 9.36, 21.01], [3.52, 8.03, 21.04], [0.96, 10.6, 21.24], [3.12, 6.79, 21.3], [3.49, 1.33, 22.32], [1.48, 4.47, 22.26], [3.02, 2.32, 23.05], [0.92, 3.47, 22.91], [3.79, 3.37, 23.58], [1.64, 2.37, 23.42], [0.91, 11.56, 23.32], [3.04, 5.83, 23.39], [1.32, 9.16, 23.95], [3.46, 8.22, 23.86], [0.56, 7.99, 23.91], [2.71, 9.4, 23.82], [0.95, 6.75, 23.77], [3.13, 10.63, 23.68], [7.56, 4.85, 7.41], [5.42, 0.95, 7.42], [7.96, 3.6, 7.39], [5.82, 2.21, 7.39], [7.22, 2.42, 7.42], [5.08, 3.38, 7.42], [7.66, 0.09, 8.15], [5.51, 5.72, 8.15], [4.86, 8.21, 8.35], [7.0, 9.22, 8.35], [5.63, 9.34, 8.66], [7.77, 8.09, 8.66], [5.17, 10.47, 9.16], [7.31, 6.96, 9.15], [7.57, 1.01, 10.23], [5.43, 4.8, 10.23], [7.14, 2.24, 10.45], [5.0, 3.57, 10.45], [7.9, 3.39, 10.59], [5.76, 2.42, 10.59], [5.26, 11.59, 11.18], [7.4, 5.84, 11.18], [5.74, 9.21, 11.88], [7.88, 8.22, 11.87], [4.99, 8.05, 11.98], [7.13, 9.38, 11.98], [5.43, 6.81, 12.14], [7.57, 10.62, 12.14], [7.4, 4.81, 13.28], [5.26, 1.0, 13.28], [7.84, 3.58, 13.48], [5.7, 2.24, 13.48], [7.09, 2.41, 13.61], [4.95, 3.4, 13.61], [7.58, 0.0, 14.23], [5.44, 5.81, 14.23], [4.95, 8.22, 14.86], [7.09, 9.21, 14.86], [5.7, 9.39, 14.99], [7.84, 8.05, 14.99], [5.26, 10.62, 15.19], [7.4, 6.81, 15.19], [7.57, 1.0, 16.33], [5.43, 4.81, 16.33], [7.13, 2.24, 16.53], [4.99, 3.58, 16.53], [7.88, 3.4, 16.66], [5.74, 2.41, 16.66], [5.25, 0.0, 17.29], [7.39, 5.81, 17.29], [5.74, 9.21, 17.91], [7.88, 8.22, 17.91], [4.99, 8.05, 18.04], [7.13, 9.39, 18.04], [5.43, 6.81, 18.24], [7.57, 10.62, 18.24], [7.39, 4.83, 19.4], [5.26, 1.0, 19.37], [7.84, 3.58, 19.51], [5.7, 2.24, 19.52], [7.09, 2.42, 19.6], [4.95, 3.4, 19.65], [7.56, 0.04, 20.31], [5.41, 5.76, 20.33], [4.9, 8.22, 20.92], [7.04, 9.18, 20.87], [5.66, 9.38, 21.01], [7.78, 8.03, 21.05], [5.25, 10.62, 21.21], [7.34, 6.81, 21.34], [7.7, 1.28, 22.33], [5.46, 4.64, 22.46], [7.29, 2.36, 22.95], [5.11, 3.54, 23.09], [8.1, 3.47, 23.24], [5.95, 2.46, 23.41], [5.22, 11.57, 23.28], [7.26, 5.88, 23.43], [5.61, 9.22, 23.87], [7.73, 8.21, 24.06], [4.84, 8.07, 23.96], [7.01, 9.4, 23.92], [5.26, 6.82, 24.17], [7.45, 10.62, 23.79], [2.36, 6.48, 48.08], [6.62, 4.92, 48.07], [1.45, 2.54, 48.58], [5.7, 3.05, 48.56], [7.26, 6.91, 47.49], [3.0, 4.49, 47.49], [1.63, 3.56, 47.3], [5.9, 7.85, 47.28], [0.31, 4.54, 47.17], [4.58, 6.86, 47.12], [6.06, 2.89, 45.86], [1.77, 2.71, 45.87], [4.61, 4.85, 45.73], [0.33, 6.55, 45.76], [8.07, 3.59, 44.78], [3.75, 2.04, 44.75], [6.61, 5.5, 44.58], [2.29, 5.93, 44.57], [3.81, 4.09, 43.38], [8.07, 7.4, 43.39], [6.71, 6.45, 43.23], [2.43, 4.98, 43.21], [5.32, 7.34, 43.06], [1.07, 4.02, 43.05], [2.56, 5.91, 41.84], [6.83, 5.54, 41.84], [1.18, 7.86, 41.71], [5.47, 3.54, 41.73], [4.6, 6.48, 40.69], [0.31, 4.99, 40.68], [3.22, 2.62, 40.57], [7.5, 2.99, 40.57], [0.46, 7.0, 39.35], [4.71, 4.5, 39.36], [3.35, 3.54, 39.2], [7.62, 2.07, 39.18], [1.96, 4.43, 39.03], [6.27, 6.93, 39.02], [7.75, 3.0, 37.81], [3.47, 2.63, 37.81], [6.38, 4.95, 37.68], [2.12, 6.44, 37.7], [1.24, 3.57, 36.66], [5.5, 2.08, 36.65], [8.41, 5.52, 36.54], [4.15, 5.89, 36.54], [5.65, 4.09, 35.32], [1.35, 7.4, 35.33], [-0.0, 6.45, 35.17], [4.26, 4.98, 35.15], [7.16, 7.34, 35.0], [2.91, 4.02, 34.99], [4.39, 5.91, 33.78], [0.11, 5.54, 33.78], [3.02, 7.86, 33.65], [7.31, 3.54, 33.67], [6.44, 6.48, 32.63], [2.14, 4.99, 32.62], [5.05, 2.62, 32.51], [0.79, 2.99, 32.51], [2.29, 7.0, 31.29], [6.55, 4.5, 31.3], [5.19, 3.54, 31.14], [0.91, 2.07, 31.13], [3.8, 4.43, 30.97], [8.1, 6.93, 30.96], [1.08, 2.98, 29.76], [5.28, 2.57, 29.8], [-0.0, 4.99, 29.96], [4.19, 6.35, 29.68], [3.19, 3.42, 28.53], [7.14, 1.75, 28.52], [1.83, 5.32, 28.46], [6.16, 6.33, 28.04], [7.44, 4.0, 28.13], [3.24, 7.39, 27.6], [2.02, 6.35, 27.19], [6.46, 4.93, 27.2], [0.62, 7.21, 26.98], [4.96, 4.26, 26.96], [7.22, 5.15, 25.75], [2.42, 5.46, 25.85], [5.2, 7.6, 26.32], [0.75, 3.86, 25.77], [2.36, 0.67, 48.08], [6.62, 10.73, 48.07], [1.45, 8.35, 48.58], [5.7, 8.86, 48.56], [7.26, 1.1, 47.49], [3.0, 10.3, 47.49], [1.63, 9.37, 47.3], [5.9, 2.04, 47.28], [0.31, 10.35, 47.17], [4.58, 1.05, 47.12], [6.06, 8.7, 45.86], [1.77, 8.52, 45.87], [4.61, 10.66, 45.73], [0.33, 0.74, 45.76], [8.07, 9.4, 44.78], [3.75, 7.85, 44.75], [6.61, 11.31, 44.58], [2.29, 0.11, 44.57], [3.81, 9.9, 43.38], [8.07, 1.59, 43.39], [6.71, 0.64, 43.23], [2.43, 10.79, 43.21], [5.32, 1.53, 43.06], [1.07, 9.84, 43.05], [2.56, 0.1, 41.84], [6.83, 11.35, 41.84], [1.18, 2.05, 41.71], [5.47, 9.35, 41.73], [4.6, 0.67, 40.69], [0.31, 10.8, 40.68], [3.22, 8.43, 40.57], [7.5, 8.8, 40.57], [0.46, 1.18, 39.35], [4.71, 10.31, 39.36], [3.35, 9.35, 39.2], [7.62, 7.89, 39.18], [1.96, 10.25, 39.03], [6.27, 1.12, 39.02], [7.75, 8.81, 37.81], [3.47, 8.44, 37.81], [6.38, 10.76, 37.68], [2.12, 0.63, 37.7], [1.24, 9.38, 36.66], [5.5, 7.89, 36.65], [8.41, 11.33, 36.54], [4.15, 0.08, 36.54], [5.65, 9.9, 35.32], [1.35, 1.59, 35.33], [-0.0, 0.64, 35.17], [4.26, 10.79, 35.15], [7.16, 1.53, 35.0], [2.91, 9.84, 34.99], [4.39, 0.1, 33.78], [0.11, 11.35, 33.78], [3.02, 2.05, 33.65], [7.31, 9.35, 33.67], [6.44, 0.67, 32.63], [2.14, 10.8, 32.62], [5.05, 8.43, 32.51], [0.79, 8.8, 32.51], [2.29, 1.18, 31.29], [6.55, 10.31, 31.3], [5.19, 9.35, 31.14], [0.91, 7.89, 31.13], [3.8, 10.25, 30.97], [8.1, 1.12, 30.96], [0.97, 8.87, 29.78], [5.36, 8.42, 29.79], [7.98, 10.82, 29.5], [3.72, 0.67, 29.52], [2.88, 9.58, 28.65], [7.48, 8.18, 28.57], [1.34, 0.0, 28.45], [5.66, 11.54, 28.39], [6.89, 9.73, 26.82], [2.94, 1.59, 27.0], [1.47, 0.83, 27.01], [5.59, 10.76, 26.91], [0.24, 1.92, 26.85], [4.2, 9.88, 26.82], [5.65, 0.25, 25.69], [1.34, 11.37, 25.78], [5.2, 2.31, 26.09], [0.84, 9.34, 26.48]], "largest_force_eV_per_A": 0.078}, "notes_on_the_results": {"warnings": ["The joined cell has rearranged, moving an atom of O in Ag₂SeO₄ by 1.2 Å, and another search could end elsewhere."]}, "run_times": ["structure search with the learned potential PET-MAD and D3 (336 atoms): 1,125 s on 16 vCPUs (AMD EPYC).", "r²SCAN+rVV10 potentials and edges of a bulk crystal in our DFT code, 2 runs (14 to 28 atoms): 7 to 9 s each on 16 vCPUs (AMD EPYC).", "HSE06 band edges of a bulk crystal in our DFT code (28 atoms): 10 s on 60 vCPUs (AMD EPYC).", "HSE06 band edges of a bulk crystal in our DFT code (14 atoms): 20 s on 16 vCPUs (AMD EPYC).", "r²SCAN+rVV10 relaxation of a slab in our DFT code, 3 runs (168 to 336 atoms): 96 to 1,256 s each on 16 vCPUs (AMD EPYC, Intel Xeon).", "r²SCAN+rVV10 single point of a slab in our DFT code (336 atoms): 632 s on 60 vCPUs (Intel Xeon).", "r²SCAN+rVV10 single point of a slab in our DFT code, 2 runs (168 atoms): 80 to 198 s each on 16 vCPUs (Intel Xeon)."]}